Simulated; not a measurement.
{"property": "segregation of a dopant, solute or vacancy to a planar fault", "host": "Rh", "host_structure": "fcc", "fault": "top of the slip by 1/6[1 1 -2] on (1 1 1)", "guest": "Sc on a site of Rh", "series": ["Guests on sites of Rh at the top of the slip by 1/6[1 1 -2] on (1 1 1) in fcc Rh"], "definition": "A segregation energy is that of the cell with the guest at a site, less that with it at the reference, 9.9 Å from the fault's middle. A negative one means that the fault binds the guest. The crystal has slipped by 0.56 of the vector, where its energy is highest, so a negative one lowers the barrier to slip.", "method": "r²SCAN, with plane waves and PAW, in a fixed periodic cell of 120 sites, in which the faults lie 22 Å apart and the guest 9.3 Å from its images. The learned potential PET-MAD, which knows no charge, relaxed 15 starts, with the guest or its neighbours pushed off each site. r²SCAN relaxed every atom, from each ideal site, keeping each start's symmetry, with each atomic plane's centre held sideways. The plane waves faded out smoothly about a cutoff of 450 eV, with Gaussian smearing of 0.2 eV, and energies are taken to zero width. It was relaxed on 4×4×1 k-points, and its energy is on 7×7×2. The DFT code's search for lower electronic states ran on each final structure, on the coarser mesh, and included magnetic ones. PBEsol and RPBE repeated the main sites as single points on r²SCAN's structures, at 360 and 360 eV. The structures were scaled by 0.995 for PBEsol and 1.014 for RPBE, which brings the pure host to that functional's own volume. There is no spin–orbit coupling, and no vibration or temperature. Neighbours are listed out to 3.28 Å, or to 1.22 times the nearest one's distance if that is more.", "known_errors": "These segregation energies haven't been checked against measurements. Wider or longer cells, or denser k-meshes, moved the energies of ten substitutional solutes in nonmagnetic elemental metals by 0.005 eV (5%) on average, and at most by 0.02. Larger cells weren't tried in compounds. A search with three times the starts and no symmetry changed one of 13 cases drawn at random, none of them an interstitial, by over 0.01 eV. That was Ni in TiN, by 0.06, which can leave its site in several directions. A metal's expansion is an estimate, corrected by the finer mesh's stress and a guessed stiffness, and can differ by 0.05 Å from its relaxed structure's.", "segregation_energy_on_the_site_nearest_the_fault's_middle_eV": {"r2SCAN": -0.12, "PBEsol": -0.136, "RPBE": -0.117}, "agreement": "The methods agree on the sign. They span 0.019, or 15% of their mean size.", "lowest_site_near_the_fault": {"height_ang": -3.32, "segregation_energy_eV": {"r2SCAN": -0.125, "PBEsol": -0.111, "RPBE": -0.104}}, "sites": [{"height_ang": -1.14, "segregation_energy_eV": {"r2SCAN": -0.12, "PBEsol": -0.136, "RPBE": -0.117}, "r2SCAN": {"without_the_guest": {"neighbours_ang": "2 Rh at 2.649, 3 Rh at 2.680, 6 Rh at 2.688, 1 Rh at 3.193", "bader_charge_e": -0.01}, "neighbours_ang": "2 Rh at 2.655, 2 Rh at 2.707, 4 Rh at 2.715, 2 Rh at 2.752, 1 Rh at 2.773, 1 Rh at 3.105, 1 Rh at 3.241", "move_off_the_site_ang": 0.09, "bader_charge_e": 1.58, "segregation_on_the_coarser_mesh_eV": -0.126}}, {"height_ang": -3.32, "segregation_energy_eV": {"r2SCAN": -0.125, "PBEsol": -0.111, "RPBE": -0.104}, "r2SCAN": {"without_the_guest": {"neighbours_ang": "3 Rh at 2.680, 9 Rh at 2.687", "bader_charge_e": 0.01}, "neighbours_ang": "2 Rh at 2.692, 2 Rh at 2.697, 5 Rh at 2.703, 2 Rh at 2.737, 1 Rh at 2.747", "move_off_the_site_ang": 0.04, "bader_charge_e": 1.57, "segregation_on_the_coarser_mesh_eV": -0.136}}, {"height_ang": -5.52, "segregation_energy_eV": {"r2SCAN": 0.036}, "r2SCAN": {"without_the_guest": {"neighbours_ang": "12 Rh at 2.687", "bader_charge_e": 0.0}, "neighbours_ang": "4 Rh at 2.700, 2 Rh at 2.705, 2 Rh at 2.714, 4 Rh at 2.717", "move_off_the_site_ang": 0.01, "bader_charge_e": 1.57, "segregation_on_the_coarser_mesh_eV": 0.032}}, {"height_ang": -7.71, "segregation_energy_eV": {"r2SCAN": 0.02}, "r2SCAN": {"without_the_guest": {"neighbours_ang": "12 Rh at 2.688", "bader_charge_e": 0.0}, "neighbours_ang": "6 Rh at 2.702, 6 Rh at 2.717", "move_off_the_site_ang": 0.0, "bader_charge_e": 1.57, "segregation_on_the_coarser_mesh_eV": 0.018}}, {"height_ang": -9.91, "role": "the reference", "stands_at_eV": 0.0, "r2SCAN": {"without_the_guest": {"neighbours_ang": "12 Rh at 2.688", "bader_charge_e": 0.0}, "neighbours_ang": "6 Rh at 2.702, 6 Rh at 2.717", "move_off_the_site_ang": 0.0, "bader_charge_e": 1.57}}], "change_in_the_fault's_energy_for_each_percent_of_those_sites_mJ_per_m2": {"about": "It's an estimate for dilute guests spread at random, with no segregation. One part sums the energies on the 6 atomic planes of Rh nearest the fault, and is uncertain by about 3.1, from the reference alone. The other is from the fault's own stress, as each per cent changes the lattice by +0.097%, taken as alike along all axes.", "r2SCAN": -11.0, "its_parts": {"from_the_sites": -10.7, "from_the_lattice": -0.3}}, "relaxation_volume_at_the_reference_from_the_cell's_pressure_r2SCAN_ang3": 4.0, "clean_fault_r2SCAN": {"energy_mJ_per_m2": 496, "expansion_along_the_normal_ang": 0.06, "volume_for_each_site_ang3": 13.77}, "perfect_crystal_r2SCAN": {"space_group": "Fm-3m (225)", "unstrained_cell_to_which_the_indices_refer": {"a_ang": 3.801, "b_ang": 3.801, "c_ang": 3.801, "alpha": 90.0, "beta": 90.0, "gamma": 90.0}, "bulk_modulus_at_fixed_shape_and_sites_GPa": 281}, "structures_r2SCAN": {"about": "The atoms are those nearest the guest, in Å from it, with z along the fault's normal.", "cell_ang": [[8.063, -4.655, 0.0], [0.0, 9.311, 0.0], [-0.591, 1.21, 22.007]], "at_a_height_of_-1.14_ang": ["Sc 0.000 0.000 0.000", "Rh -0.607 1.260 2.256", "Rh 0.787 -1.155 2.258", "Rh 1.344 -2.347 -0.077", "Rh -1.361 2.338 -0.080", "Rh 2.713 0.003 -0.098", "Rh -2.712 0.008 -0.106", "Rh 1.358 2.349 -0.099", "Rh -1.351 -2.352 -0.105", "Rh 1.346 -0.779 -2.271", "Rh -0.002 1.556 -2.271", "Rh -1.351 -0.779 -2.293", "Rh -1.924 -1.110 2.170", "Rh 2.072 1.197 2.185", "Rh 0.003 -3.092 -2.264", "Rh 2.677 1.547 -2.268", "Rh -2.678 1.550 -2.265", "Rh -0.591 -3.441 2.190", "Rh -3.277 1.211 2.190", "Rh 3.434 -1.110 2.192", "Rh 0.755 3.531 2.191", "Rh -0.592 -0.341 4.378", "Rh 2.094 -3.452 2.202", "Rh -1.943 3.540 2.201", "Rh 4.027 -2.324 -0.089", "Rh -4.028 -2.325 -0.088", "Rh 0.000 4.651 -0.090", "Rh 2.689 -3.101 -2.273", "Rh -1.341 3.881 -2.274", "Rh 4.032 -0.779 -2.278"], "at_the_reference": ["Sc 0.000 0.000 0.000", "Rh -1.351 -2.338 0.000", "Rh 1.352 -2.339 0.001", "Rh 1.351 2.340 -0.001", "Rh 2.702 0.001 0.000", "Rh -2.702 0.001 -0.001", "Rh -1.351 2.341 -0.002", "Rh 0.000 -1.564 2.221", "Rh 1.355 -0.780 -2.222", "Rh -1.355 0.784 2.221", "Rh -1.355 -0.782 -2.221", "Rh 0.001 1.566 -2.221", "Rh 1.357 0.784 2.222", "Rh -2.678 -1.545 2.189", "Rh 0.000 -3.092 -2.189", "Rh 2.678 -1.546 2.189", "Rh 2.679 1.547 -2.189", "Rh -2.678 1.547 -2.190", "Rh 0.000 3.094 2.188", "Rh -4.031 -2.326 0.000", "Rh 0.001 -4.654 -0.001", "Rh -4.031 2.329 -0.001", "Rh -2.691 -3.102 -2.200", "Rh 2.692 -3.103 -2.199", "Rh -4.033 0.781 2.198", "Rh 2.692 3.104 2.199", "Rh 4.034 -0.779 -2.199", "Rh 1.342 -3.883 2.199", "Rh -2.692 3.104 2.198", "Rh -1.342 3.884 -2.200"]}, "run_times": ["r²SCAN relaxation of the perfect crystal, in the DFT code (1 atoms): 13 s on 8 vCPUs (AMD EPYC).", "r²SCAN single points of the perfect crystal, in the DFT code (10 atoms): 175 s on 8 vCPUs (AMD EPYC).", "r²SCAN relaxations and single points along a slip, in the DFT code, 2 runs (10 atoms): 179 to 1,861 s each on 16 vCPUs (AMD EPYC).", "a search of a guest's sites and forms on the learned potential PET-MAD (120 atoms): 40 s on 16 vCPUs (AMD EPYC).", "r²SCAN runs of the wide cell without a guest, in the DFT code, 2 runs (120 atoms): 205 to 1,125 s each on 16 vCPUs (AMD EPYC).", "r²SCAN relaxation and single point of a guest at one site, in the DFT code, 5 runs (120 atoms): 5,263 to 8,784 s each on 16 vCPUs (Intel Xeon).", "PBEsol search for the perfect crystal's volume, in the DFT code (1 atoms): 7 s on 8 vCPUs (AMD EPYC).", "PBEsol single points on r²SCAN's structures, in the DFT code, 3 runs (120 atoms): 1,451 to 2,869 s each on 16 vCPUs (Intel Xeon).", "RPBE search for the perfect crystal's volume, in the DFT code (1 atoms): 8 s on 8 vCPUs (AMD EPYC).", "RPBE single points on r²SCAN's structures, in the DFT code, 3 runs (120 atoms): 800 to 2,500 s each on 16 vCPUs (AMD EPYC, Intel Xeon)."]}